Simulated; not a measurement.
{"film": "amorphous In–La oxide (In:La = 5:1)", "defect": "an oxygen vacancy", "series": "Oxygen vacancies in amorphous In–La oxide (In:La = 5:1), from site to site", "method": "Plane-wave PAW DFT in our DFT code, at the one k-point (¼, ¼, ¼) and at the film's own fixed lattice. r²SCAN found the structures, with the middle of a smooth cutoff at 330 eV in the searches and then at 540 eV. HSE06, DD-PBE0 and HISS are single points at those structures, at 510 eV. DD-PBE0 has 1/ε∞ = 0.245 of exact exchange, by the film's calculated ε∞, and HISS is a double range-separated hybrid. An even number of electrons was relaxed without spin, and then tested for a lower magnetic state in r²SCAN, but in the hybrids only at saddles with a narrow gap. \"HSE06, relaxed\" is no single point, but has each structure converged again in HSE06. At each charge DFT relaxed starting structures about the site, and for a full shell that stayed there a learned potential proposed more. The lowest form at the site was taken, which needn't be the lowest in the cell. Where hops were searched, it then settled, step by step, into any lower minimum that it reaches with its electrons kept, either over less than 0.2 eV or, if that minimum is no hop away, by a way no higher than its lowest hop. Values are for the settled form unless they say otherwise. A vacancy lies at that O site of the perfect film which is left over when all O are matched to those by the least movement, so it can move while trapped electrons stay on some of the same metals. An ionised one often settles at another site, and its main level then includes that move. Annealing, which wasn't done, would let an ionised one find lower sites and the glass close up further about it, and so raise its levels. Where no other start held two electrons, some moved metals or an O by 1 to 3 Å to make room for them, and how fast such a form arises is unknown. A hop moves an O or H by over 1.5 Å to another site, or changes what an H is bonded to. It keeps any trapped electrons at every minimum and saddle on its way, and in r²SCAN has a barrier back of at least 0.15 eV. Its barrier is r²SCAN's highest saddle over the start, with no zero-point energy or correction for images. Where it has several, those within 0.1 eV of that one were tested too, and some lower ones, as where its prefactor is large. Its rate adds the waiting time over any of them that lengthens the wait by a quarter or more in some method. An untested one may still be the slowest. A rate is along that one way, and counts no time in any minimum but the start. A hop's end may fall further. A single hop may be undone, so these aren't the activation energies of diffusion. Climbing-image nudged elastic bands (NEBs) ran towards the likeliest neighbouring minima. A saddle was sought at each hump, and any that converged was relaxed down both sides, until saddles, or NEBs with no hump, joined the two ends, or a few rounds had run. The lowest hops found are given, with each sort of end in turn. Rates are from harmonic transition-state theory with quantum modes and no thermal expansion, times Skodje and Truhlar's tunnelling factor for a parabolic barrier. A prefactor is one saddle's rate divided by exp(−barrier/kT), so it includes the zero-point energy, which the barrier leaves out. Every method's rate has r²SCAN's prefactor, in which any other mode within 15 cm⁻¹ of zero counts as 15. The modes are the whole cell's, at the lower cutoff. Structures and charges are r²SCAN's. A metal counts as bonded to O and to H within 2.65 and 2.45 Å for In and 3.2 and 2.9 Å for La. A bond to O is broken or made if it passes that by 0.15 Å on both sides. Coordinates are in Å from the O, the vacant site, the H or the middle of two H.", "film's_making": "The film is modelled by 6 cubic and periodic cells of 150 atoms, with no surface and no hydrogen of their own. They're fully oxidised (In at +3, La at +3), so no cation dopes them, and they have no carriers. A learned potential cooled each from a melt, at 30 K/ps from 1,900 to 700 K, at no pressure. Its cations began mixed at random, and cells so small can't show whether they would separate. r²SCAN relaxed the cells to zero pressure, though a cube keeps a shear stress, mostly of 1 to 2 GPa, and aged them: it put a vacancy (neutral, and +2) or a proton at each O, or a hydride beside each metal atom, relaxed, undid that and relaxed again, and kept forms that were over 0.04 eV lower with no O–O or metal–metal bond. A wider search can still find lower ones. A sputtered or ALD film isn't made so, and its structure may differ.", "known_errors": "A random sample of defects was repeated, across some tens of amorphous oxides of In or Sn with various other cations. At the same structures, 55 r²SCAN barriers differed in VASP by 0.04 eV (root mean square; 5% of their mean). Against the RPA at the same structures, 227 barriers differed by 14% of their mean in r²SCAN, 8% in HSE06, 7% in DD-PBE0 and 18% in HISS (root mean squares). On average r²SCAN's were 7% lower, and HISS's 7% higher. The following tests are of the same methods in amorphous In–Ga–Zn oxides, and not in this film. At 34 sites r²SCAN's search was repeated with twice the effort and another seed. Of their 50 lowest barriers, 37 stayed within 0.05 eV. The rest moved by a median of 24%, and three several-fold, mostly as the defect began in another form. At the full cutoff and with opposite finite differences, 12 hops' r²SCAN prefactors moved by 0.08 of a decade (root mean square; 20%), but the harmonic approximation itself wasn't tested. Converged again in cells eight times as large, in r²SCAN at the lower cutoff, 61 barriers moved by 0.10 eV (root mean square; 12% of their mean), and most where the defect rearranges the film widely. Nine more had saddles whose filled level lay over r²SCAN's conduction edge or within 0.3 eV of it, and at least four of those ionised. Even with their electrons kept at the defect, the nine fell by 25% on average (17% in HSE06 at those structures), and two by over 75%. ", "lab_check": "Nothing that this method gives for defects in this film has been checked against measurements. Against six measured amorphous oxides with Sn or Mg, HSE06's gaps were on average 31% too narrow, and HISS's and DD-PBE0's 12 and 15% off (root mean squares). What follows is of the same method in oxides of In, Ga and Zn alone. We found no measured barrier or rate that is known to be this defect's, so these values are unchecked. Models of films' anneals and transistors' drift that were built on like calculations have missed their tests against measurements.", "cell": {"atoms": "In50 La10 O90", "side_Å": 12.75, "film's_density_g/cm³": 6.82}, "site": "cell 3, site 83 (In2La2), an O that was chosen at random, apart from its cell's others", "charges": [{"charge": "+2", "start": {"vacant_O_site_in_the_perfect_film": {"its_metals_(and_how_many_O_each_has)": "In at 2.14 Å (6 O), In at 2.24 Å (6 O), La at 2.28 Å (8 O), La at 2.29 Å (7 O)", "Bader_charge_e": -1.32, "electron's_potential_energy_over_the_mean_at_O_eV": 0.22}}, "search": "10 relaxations at neighbouring places, 18 NEBs and 20 saddles", "hops": [{"hop": "the vacancy moves", "saddles_on_the_way": 2, "at_the_highest": "a rearrangement on the way", "film's_change": {"furthest_move": "O by 1.96 Å", "move_over_0.5_Å": "1 O and 2 In", "bonds_broken": "2 In–O", "bonds_made": "3 In–O and 1 La–O"}, "saddle": {"its_unstable_mode_moves_most": "O", "moving_O's_metals": "In at 2.08 Å (5 O), In at 2.19 Å (5 O), La at 2.33 Å (6 O)", "atoms_within_3.5_Å_of_the_moving_O_xyz": "O 0.00 0.00 0.00; In 1.95 0.11 -0.70; In 0.56 -0.06 2.11; La -2.15 -0.90 -0.12; O -1.52 -0.64 2.21; O 2.39 0.54 1.34; In -1.65 2.67 -0.03; O 1.61 -0.32 -2.74; O -1.54 -0.94 -2.64; O -2.84 1.28 -1.24; O 0.85 -2.13 2.52; O -0.30 2.13 -2.70; La 1.12 -3.26 0.23; O 0.50 1.84 2.88; O -1.31 -3.22 0.29; O 3.03 -1.69 -0.37", "imaginary_wavenumber_cm⁻¹": 100}, "end": {"metals_about_the_emptied_site": "In3La2"}, "end_over_the_start_eV": {"r²SCAN": -0.02, "HSE06": -0.1, "DD-PBE0": -0.1, "HISS": -0.19}, "barrier_eV": {"r²SCAN": 0.25, "HSE06": 0.18, "DD-PBE0": 0.19, "HISS": 0.14, "HSE06, relaxed": 0.19}, "barrier's_range_across_methods": {"eV": 0.11, "percent_of_their_mean": 58}, "zero-point_change_eV": 0.02, "rates": {"100 °C": {"prefactor_THz": 0.74, "log10_of_the_rate_per_second": {"r²SCAN": 8.5, "HSE06": 9.4, "DD-PBE0": 9.3, "HISS": 10.0, "HSE06, relaxed": 9.4}, "range_in_decades": 1.5}, "250 °C": {"prefactor_THz": 0.84, "log10_of_the_rate_per_second": {"r²SCAN": 9.5, "HSE06": 10.1, "DD-PBE0": 10.1, "HISS": 10.6, "HSE06, relaxed": 10.1}, "range_in_decades": 1.1}, "400 °C": {"prefactor_THz": 0.88, "log10_of_the_rate_per_second": {"r²SCAN": 10.1, "HSE06": 10.6, "DD-PBE0": 10.5, "HISS": 10.9, "HSE06, relaxed": 10.6}, "range_in_decades": 0.8}}, "notes": ["At the end, relaxing in HSE06 led to another structure, with a move of 0.8 Å, so that has no value."]}, {"hop": "the vacancy moves", "saddles_on_the_way": 1, "film's_change": {"furthest_move": "O by 2.32 Å", "move_over_0.5_Å": "3 O, 1 In and 1 La", "bonds_broken": "4 In–O", "bonds_made": "4 In–O and 2 La–O"}, "saddle": {"its_unstable_mode_moves_most": "O", "moving_O's_metals": "La at 2.23 Å (7 O), La at 2.28 Å (8 O), In at 2.54 Å (6 O)", "atoms_within_3.5_Å_of_the_moving_O_xyz": "O 0.00 0.00 0.00; La -1.26 1.79 0.42; La 1.82 -1.18 0.68; In 0.82 0.25 -2.39; O -0.84 -1.22 -2.28; In -1.87 -2.00 -0.44; O -0.98 1.43 -2.26; O 2.25 -1.16 -1.69; O -0.31 -2.96 0.64; O -0.49 1.74 2.73; O 0.64 3.33 0.51; In 2.46 2.40 -0.07; O 1.58 0.00 3.11", "imaginary_wavenumber_cm⁻¹": 149}, "end": {"metals_about_the_emptied_site": "In2La2"}, "end_over_the_start_eV": {"r²SCAN": -0.13, "HSE06": -0.15, "DD-PBE0": -0.15, "HISS": -0.25, "HSE06, relaxed": -0.16}, "barrier_eV": {"r²SCAN": 0.54, "HSE06": 0.55, "DD-PBE0": 0.55, "HISS": 0.53, "HSE06, relaxed": 0.55}, "barrier's_range_across_methods": {"eV": 0.02, "percent_of_their_mean": 5}, "zero-point_change_eV": 0.0, "rates": {"100 °C": {"prefactor_THz": 5.4, "log10_of_the_rate_per_second": {"r²SCAN": 5.4, "HSE06": 5.3, "DD-PBE0": 5.3, "HISS": 5.6, "HSE06, relaxed": 5.4}, "range_in_decades": 0.3}, "250 °C": {"prefactor_THz": 5.8, "log10_of_the_rate_per_second": {"r²SCAN": 7.5, "HSE06": 7.4, "DD-PBE0": 7.5, "HISS": 7.7, "HSE06, relaxed": 7.5}, "range_in_decades": 0.2}, "400 °C": {"prefactor_THz": 6.0, "log10_of_the_rate_per_second": {"r²SCAN": 8.7, "HSE06": 8.6, "DD-PBE0": 8.7, "HISS": 8.8, "HSE06, relaxed": 8.7}, "range_in_decades": 0.2}}}, {"hop": "the vacancy moves", "saddles_on_the_way": 2, "film's_change": {"furthest_move": "O by 2.53 Å", "move_over_0.5_Å": "3 O", "bonds_broken": "2 In–O", "bonds_made": "2 In–O and 1 La–O"}, "saddle": {"its_unstable_mode_moves_most": "O", "moving_O's_metals": "In at 1.99 Å (5 O), In at 2.03 Å (5 O), La at 2.30 Å (7 O)", "atoms_within_3.5_Å_of_the_moving_O_xyz": "O 0.00 0.00 0.00; In 0.47 -1.18 -1.53; In -0.91 -1.28 1.29; La 0.16 2.07 0.98; O -0.90 0.47 2.39; O -1.26 -2.27 -0.86; O 2.03 0.25 -1.92; O 2.49 1.06 1.49; O -0.10 2.81 -1.29; O 1.66 -2.84 -0.94", "imaginary_wavenumber_cm⁻¹": 128}, "end": {"metals_about_the_emptied_site": "In3La"}, "end_over_the_start_eV": {"r²SCAN": -0.34, "HSE06": -0.34, "DD-PBE0": -0.34, "HISS": -0.41, "HSE06, relaxed": -0.35}, "barrier_eV": {"r²SCAN": 0.81, "HSE06": 0.63, "DD-PBE0": 0.65, "HISS": 0.56, "HSE06, relaxed": 0.61}, "barrier's_range_across_methods": {"eV": 0.25, "percent_of_their_mean": 38}, "zero-point_change_eV": 0.06, "rates": {"100 °C": {"prefactor_THz": 0.38, "log10_of_the_rate_per_second": {"r²SCAN": 0.7, "HSE06": 3.0, "DD-PBE0": 2.8, "HISS": 4.0, "HSE06, relaxed": 3.3}, "range_in_decades": 3.3}, "250 °C": {"prefactor_THz": 0.5, "log10_of_the_rate_per_second": {"r²SCAN": 3.9, "HSE06": 5.6, "DD-PBE0": 5.5, "HISS": 6.3, "HSE06, relaxed": 5.8}, "range_in_decades": 2.4}, "400 °C": {"prefactor_THz": 0.56, "log10_of_the_rate_per_second": {"r²SCAN": 5.7, "HSE06": 7.0, "DD-PBE0": 6.9, "HISS": 7.5, "HSE06, relaxed": 7.1}, "range_in_decades": 1.8}}}]}, {"charge": "0", "start": {"vacant_O_site_in_the_perfect_film": {"its_metals_(and_how_many_O_each_has)": "In at 2.14 Å (6 O), In at 2.24 Å (6 O), La at 2.28 Å (8 O), La at 2.29 Å (7 O)", "Bader_charge_e": -1.32, "electron's_potential_energy_over_the_mean_at_O_eV": 0.22}, "trapped_electrons": {"of_the_highest_filled_level": "In with 3 O has 18% (and gains 0.59 e), In with 4 O has 15% (and gains 0.51 e)", "closest_of_those_metals": "In–In at 2.77 Å, against 3.72 in the perfect film"}}, "search": "11 relaxations at neighbouring places, 13 NEBs and 12 saddles", "ionising": "It can give electrons to the conduction band. In r²SCAN the lowest such way found has its top 0.00 eV over the start. That is only an upper bound, and has no rate, since the band lies well over its true edge at this k-point.", "hops": "None with a converged saddle and its electrons trapped all the way was found within about 3.5 eV, which doesn't show that there is none.", "notes": ["The search went on past any minimum in which its electrons stayed on the same two metals, or in the same lone pair of a Sn, Sb or Ge, and counted that as its own site."]}], "note_on_the_runs": "A run of rough relaxations has up to four, with the time of all and the steps of the longest.", "run_times": ["rough r²SCAN relaxations of a search, in our DFT code, 6 runs (149 atoms): 206 to 827 s each on 4 vCPUs (AMD EPYC, AMD EPYC 9755, Intel Xeon).", "rough r²SCAN bands, with their saddles and descents, in our DFT code, 31 runs (149 atoms): 415 to 6,340 s each on 4 vCPUs (AMD EPYC, AMD EPYC 9755, Intel Xeon).", "r²SCAN saddle search and single point, in our DFT code, 3 runs (149 atoms): 229 to 368 s each on 8 vCPUs (AMD EPYC, Intel Xeon).", "single points in HSE06, DD-PBE0, HISS, with the search for lower states, in our DFT code, 6 runs (149 atoms): 36 to 51 s each on one H100.", "HSE06 saddle search and single point, in our DFT code, 3 runs (149 atoms): 28 to 45 s each on one H100.", "r²SCAN relaxation and single point, in our DFT code, 4 runs (149 atoms): 179 to 329 s each on 8 vCPUs (AMD EPYC, Intel Xeon).", "HSE06 relaxation and single point, in our DFT code, 3 runs (149 atoms): 22 to 42 s each on one H100.", "the whole cell's rough r²SCAN force constants, by finite differences, in our DFT code, 5 runs (149 atoms): 160 to 191 s each on one H100.", "single points in r²SCAN, HSE06, DD-PBE0, HISS, with the search for lower states, in our DFT code, 2 runs (149 atoms): 39 to 51 s each on one H100."]}